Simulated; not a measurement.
{"formula": "SrLa3Rh4O12", "space_group": "Pm", "property": "band gap", "method": {"name": "HSE06, without phonons or spin–orbit coupling", "program": "dft", "known_error": "In our tests HSE06 and r²SCAN disagreed on which magnets are half-metals, as on Co₂MnSi and Co₂FeSi, and we have no test of one spin's gap against measurement."}, "notes": ["HSE06 exaggerates a metal's splitting of the spins, and can make a half-metal of one that really has no such gap, or no moments.", "The calculation keeps the crystal's symmetry, so it could miss a gap that needs orbitals or charges to order, or atoms to pair.", "Spin–orbit coupling, which is left out, can open a gap in a partly filled 4d or 5d shell.", "An atomic sphere holds only a third to three quarters of a 4d or 5d ion's spin.", "The remaining notes are on the crystal's structure and ground state.", "Without a U, r²SCAN can turn an insulating oxide or halide with moments into a metal.", "r²SCAN can give a metal moments that are too large, or that the real one lacks, and can choose the wrong order."], "caution": "The crystal's structure or ground state is in some doubt; see the notes after the results.", "structure": {"cell": {"a": 5.529, "b": 7.868, "c": 5.715, "beta": 90}, "sites": [["Sr", "1a", 0.002, 0, -0.0019], ["La", "1a", 0.4745, 0, 0.4967], ["La", "1b", 0.502, 0.5, 0.6037], ["La", "1b", 0.9769, 0.5, 0.1054], ["Rh", "2c", 0.4887, 0.2486, 0.0513], ["Rh", "2c", 0.9902, 0.2484, 0.5531], ["O", "1a", 0.5731, 0, 0.0831], ["O", "1a", 0.8961, 0, 0.5712], ["O", "1b", 0.0776, 0.5, 0.5284], ["O", "1b", 0.4008, 0.5, 0.0269], ["O", "2c", 0.1899, 0.2085, 0.256], ["O", "2c", 0.2971, 0.2097, 0.7483], ["O", "2c", 0.691, 0.2979, 0.3467], ["O", "2c", 0.7853, 0.3001, 0.8451]], "relaxed_in": "r²SCAN", "starting_structure": "a guess, made by putting other elements into another crystal's structure, and relaxing or resizing it with learned potentials"}, "values": {"band_gap_eV": 0.0, "gap_of_one_spin_eV": 1.81, "sizes_of_the_largest_moments_within_atomic_spheres_μB": {"Rh": 0.23, "O": 0.14}}, "ground_state": {"method": "r²SCAN", "program": "dft", "energy_above_hull_meV_per_atom": 0, "band_gap_eV": 0.0, "magnetic_order": "ferromagnetic", "kind_of_order_is_decided_in_this_method": false}, "notes_on_the_results": {"notes": ["It is a half-metal in HSE06: the majority spin has a gap of 1.81 eV, with the Fermi level about 0.2 eV above the gap's lower edge.", "In r²SCAN it isn't a half-metal.", "The remaining notes are on the crystal's structure and ground state.", "The magnetic order is undecided, since the lowest states are too close to rank with confidence.", "The ground state's Fermi level lies about 0.3 eV below a gap of about 0.6 eV, with 1 hole between them for every 20 atoms."]}, "run_times": {"this_property": ["HSE06 single point with band energies (20 atoms, 64 k-points, bands at 8 k-points, spin-polarised): 2.3 min on 16 vCPUs (AMD EPYC).", "PBEsol+U single point (20 atoms, 12 k-points, spin-polarised): 14 s on 4 vCPUs (AMD EPYC).", "HSE06 single point (20 atoms, 64 k-points, spin-polarised): 1.7 min on 16 vCPUs (AMD EPYC).", "Together these used 65 vCPU-minutes."]}}